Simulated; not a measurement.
{"reaction": "SiCl4 + GeH2 → GeH2ClSiCl3", "what": "Insertion in the gas: GeH2 inserts into the Si–Cl bond.", "about": "One reaction of two uncharged molecules in the gas. The first is a precursor for atomic layer or chemical vapour deposition, a fragment of one or the product of its earlier exchanges, and the other a co-reactant, etchant, by-product or radical that it may meet. Such reactions run where doses overlap, and are only analogues of those on a surface. The reaction was listed by rule, so the same pair may react faster in another way, and its molecules may never have been made. Each is taken as a monomer, though some, such as BH3 and many of Al's, dimerise. Formulas show which atoms are joined, and no multiple bonds.", "method": {"program": "PySCF 2.15.1, in Gaussian basis sets with density fitting. Elements beyond Kr have scalar-relativistic core potentials, and lighter ones no relativity.", "search": "The learned potential OrbMol-v2 searched each molecule's shapes, conformers and spins. It sought the path from random guesses with the bonds half made, and by drawing the free molecules together, and followed each saddle down on both sides. Isomers of one complex are taken to interconvert freely.", "structures": "The lowest few forms of each molecule and the lowest path's saddles were relaxed in ωB97X-D3(BJ), in def2-TZVP with def2-SVP on C and H. So were that path's intermediates, and the reactants' complex and the deepest one where the potential binds them by over 34 kJ/mol, in one whole spin. That functional also gave the harmonic vibrations (by finite differences), the dipoles, the Mayer bond orders and the Hirshfeld charges, whose free atoms are spherical, spin-restricted Hartree–Fock ones.", "energies": "Single points on those structures in def2-TZVPD, with no counterpoise correction. ωB97M-V is the main method, and each molecule has the spin that is lowest in it. Open shells are unrestricted, and so is a singlet saddle, pair's complex or molecule with a partly filled d shell, where ωB97X-D3(BJ) finds that lower. Those states were tested for stability only in that functional, from which the others start. The d⁰ molecules of Cr, Ru and Os were tested too, unless a doubt says otherwise, but are taken as open shells only where all four functionals prefer that by 8 kJ/mol or more, since exact exchange favours it. Other singlet molecules are restricted and untested. r²SCAN has no exact exchange, and usually puts barriers too low. Spin–orbit coupling is left out, but for the levels of free O, OH and halogen atoms, which are from separate first-order PBE0 runs in our DFT code.", "CCSD(T)": "On restricted Hartree–Fock orbitals with a frozen core, in def2-TZVPP, plus MP2's change on going to def2-QZVPP. It isn't extrapolated to a complete basis. Transition metals' outer s and p shells, and the d shells of Ga to Br and In to I, are correlated in these valence bases with no counterpoise correction, which overbinds their saddles and complexes (by up to 26 kJ/mol, or 39%, in a few tests in MP2).", "thermal_terms": "Ideal gases at 1 bar, of rigid rotors with unscaled harmonic vibrations, each in one conformer. The entropy of modes under about 100 cm⁻¹ is damped by Grimme's formula. All the methods share these terms.", "rates": "Transition-state theory from the free reactants over each saddle, with Eckart's tunnelling. That is in series with their meeting, as hard spheres 5 Å across, and with the products' parting, by detailed balance with such a meeting (or for a single product, with its falling apart at kT/h). They're forward rates, in the limit of high pressure, with any complex in a steady state. An error of 10 kJ/mol changes one eightfold at 300 °C. The shared entropies' error can be tenfold too, and isn't in the spread."}, "known_errors": ["Against measurements on small molecules, ωB97M-V missed three of our five marks. Its reaction enthalpies are off by 7 kJ/mol on average (8%) in 27 cases with no transition metal, which passed, and by 20 (24%) in 14 with one, which missed. Its 16 rates of abstraction are off threefold on average, which passed. Its 12 other rates are off twentyfold, and their changes between like cases by 106%, which missed. The worst are its only two of transition metals: Ti(NMe2)4 with NH3 is ten million times too slow, for no known reason, and Fe(CO)4 with H2, which changes spin, 20,000 times too fast. Its 20 activation energies are off by 7 kJ/mol (42%), which missed. In that order CCSD(T), which lacks that Ti case, is off by 6%, 16%, elevenfold, eightfold and 21%. Four more cases have no calculated rate. Nearly all the rates are of silanes and germanes, and none is of Mo, W, Ru, Rh or Ir, nor of an exchange between centres, a silylation, an addition to an oxo or a transfer of O.", "In 47 random cases with a rate, most of them small, a separate search from other random starts gave one over ten times higher in 1 (2%), by 300,000 times, and over ten times lower in 2.", "DFT refines only the potential's lowest saddle for a stage, unless that fails. "], "molecules": {"SiCl4": {"spin": "singlet", "reacting_bonds": ["Si–Cl 2.02 Å, order 1.25"], "charges_e": ["Si +0.34"], "dipole_D": 0.01, "symmetry_number": 12}, "GeH2": {"spin": "singlet", "dipole_D": 0.05, "symmetry_number": 2}, "GeH2ClSiCl3": {"spin": "singlet", "reacting_bonds": ["Si–Ge 2.35 Å, order 0.92", "Ge–Cl 2.15 Å, order 1.01"], "charges_e": ["Si +0.26", "Ge +0.25"], "dipole_D": 1.72, "symmetry_number": 1}}, "the_parted_bond_in_the_product": "Si–Cl 3.58 Å, order 0.03", "reaction_enthalpy_at_298_K_kJ_mol": {"ωB97M-V": -141.7, "PW6B95-D3(BJ)": -150.4, "PBE0-D3(BJ)": -167.1, "r²SCAN-D4": -166.6, "CCSD(T)": -152.0, "range": "25.4 kJ/mol, 16% of their mean size", "signs": "agree"}, "of_which_zero_point_kJ_mol": 13.9, "reaction_entropy_at_298_K_J_mol_K": -134.8, "ωB97M-V_reaction_free_energy_at_1_bar_kJ_mol": {"100 °C": -90.5, "200 °C": -75.9, "300 °C": -61.2, "400 °C": -46.6}, "paths": [{"whole_spin": "singlet", "tries": 192, "path": "The lowest found. A lower one may exist.", "stages": [{"saddle_between": "the reactants' complex and the product, by descents in DFT", "imaginary_mode_cm-1": "154i", "enthalpy_over_the_free_reactants_at_298_K_kJ_mol": {"ωB97M-V": 12.1, "PW6B95-D3(BJ)": 0.1, "PBE0-D3(BJ)": -7.1, "r²SCAN-D4": -7.5, "CCSD(T)": 13.7, "range": "21.2 kJ/mol, 262% of their mean size", "signs": "differ"}, "of_which_zero_point_kJ_mol": 8.3, "entropy_at_298_K_J_mol_K": -147.2, "parting": ["Si–Cl 2.13 Å, order 0.96"], "forming": ["Si–Ge 2.70 Å, order 0.49", "Ge–Cl 2.51 Å, order 0.40"], "charge_on_the_first_reactants_atoms_e": -0.01, "structure_Å": "Cl 0.00 0.00 0.00; Si 0.81 1.01 -1.57; Cl 2.53 0.33 -2.39; Cl 1.47 2.73 -0.63; Cl -0.56 1.97 -2.88; Ge -0.62 -0.51 -3.28; H -0.43 -0.41 -4.83; H -2.17 -0.63 -3.18"}]}], "rates": {"°C": [100, 200, 300, 400], "log10_rate_constant_cm3_per_molecule_and_s": {"ωB97M-V": [-15.8, -15.3, -15.0, -14.7], "PW6B95-D3(BJ)": [-14.2, -14.0, -13.9, -13.8], "PBE0-D3(BJ)": [-13.2, -13.2, -13.2, -13.2], "r²SCAN-D4": [-13.1, -13.2, -13.2, -13.2], "CCSD(T)": [-16.1, -15.5, -15.1, -14.8], "range": [3.0, 2.3, 1.9, 1.6]}, "ωB97M-V_log10_chance_per_collision": [-6.3, -5.9, -5.6, -5.3], "ωB97M-V_limited_at_300_°C_by": "a saddle", "ωB97M-V_tunnelling_factor_at_the_highest_saddle": [1.0, 1.0, 1.0, 1.0]}, "doubts": ["A single product has to lose its energy in collisions, so at a reactor's low pressure the rate can be far lower, or the product may fall apart in another way."], "run_times": ["search over shapes, conformers and spins, with the learned potential OrbMol-v2, 3 runs (3 to 8 atoms): 9 to 14 s each on 4 vCPUs (Intel Xeon).", "ωB97X-D3(BJ) relaxations and vibrations, and single points in four functionals, in PySCF, 2 runs (5 to 8 atoms): 105 to 411 s each on 8 vCPUs (AMD EPYC).", "ωB97X-D3(BJ) relaxations and vibrations, and single points in four functionals, in PySCF (3 atoms): 19 s on 4 vCPUs (AMD EPYC).", "search for a reaction's path, with the learned potential OrbMol-v2, 2 runs (8 atoms): 171 to 174 s each on 16 vCPUs (AMD EPYC).", "ωB97X-D3(BJ) saddle search and vibrations, and single points in four functionals, in PySCF (8 atoms): 923 s on 8 vCPUs (AMD EPYC).", "CCSD(T) in a triple-zeta basis, and MP2 in that and a quadruple-zeta one, in PySCF, 2 runs (8 atoms): 558 to 1,172 s each on 16 vCPUs (AMD EPYC).", "CCSD(T) in a triple-zeta basis, and MP2 in that and a quadruple-zeta one, in PySCF (5 atoms): 164 s on 8 vCPUs (AMD EPYC).", "CCSD(T) in a triple-zeta basis, and MP2 in that and a quadruple-zeta one, in PySCF (3 atoms): 7 s on 4 vCPUs (AMD EPYC)."]}